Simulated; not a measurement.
{"formula": "In2SiSe3", "space_group": "P-1", "property": "orbital make-up of the electronic states", "method": {"name": "r²SCAN+rVV10, with Löwdin's projections of the states", "program": "our DFT code", "known_error": "In our tests on 61 crystals, our DFT code and VASP agreed within 0.05 eV on a centre and 1 point on a share nine times in ten, but another choice of orbitals often changes a share by 10 to 60% of itself, and typically moves a centre by 0.1 eV, or by 0.3 for an early metal's d and 0.7 for a metal's p."}, "notes": ["Our DFT code projects the states on free atoms' orbitals, made orthogonal by Löwdin's method, and our own script averages over energy, so counts and shares are approximate.", "A shell's centre is the mean energy of the middle 80% of its filled states, over all its element's atoms, and its marks are the means around their 10% and 90% points. Its count includes its share of the bonds, so a formally empty shell has one too.", "Energies are from the valence-band top, and states are counted down to −17 eV. A shell may have gaps between its marks, so its centre is a mean and needn't be a level. Weight in a distant band can pull a mark far out, and the centre too.", "The shares of the highest filled and the lowest empty state are means over any states that are degenerate with them. Those within 0.3 eV can differ, since a flatter band nearby can outweigh that state.", "The rest of the states lies in shells that aren't named, such as most elements' outer s, or in no orbital, as between the atoms.", "These states are calculated without spin–orbit coupling, which would split In 5p and Se 4p."], "caution": "The crystal's structure or ground state is in some doubt; see the notes after the results.", "values": {"filled_shells": {"In 5s": {"electrons_per_atom": 1.7, "centre_eV": -3.93, "lower_mark_eV": -6.5, "upper_mark_eV": -1.0}, "In 5p": {"electrons_per_atom": 1.2, "centre_eV": null, "lower_mark_eV": null, "upper_mark_eV": -1.4}, "Si 3p": {"electrons_per_atom": 2.3, "centre_eV": null, "lower_mark_eV": null, "upper_mark_eV": -3.4}, "Se 4p": {"electrons_per_atom": 4.4, "centre_eV": -3.59, "lower_mark_eV": -6.7, "upper_mark_eV": -1.6}}, "shares_within_0.3_eV_of_the_valence_band_top_percent": {"In 5s": 44, "Se 4p": 38, "In 5p": 13, "Si 3p": 1, "the rest": 3}, "shares_within_0.3_eV_of_the_conduction_band_bottom_percent": {"In 5p": 53, "Se 4p": 16, "Si 3p": 6, "In 5s": 6, "the rest": 19}, "shares_of_the_highest_filled_state_percent": {"In 5s": 44, "Se 4p": 40, "In 5p": 12, "the rest": 3}, "shares_of_the_lowest_empty_state_percent": {"In 5p": 61, "Se 4p": 11, "Si 3p": 7, "In 5s": 5, "the rest": 16}}, "structure": {"cell": {"a": 6.634, "b": 6.915, "c": 8.846, "alpha": 108.19, "beta": 94, "gamma": 117.41}, "sites": [["In", "2i", 0.0969, 0.3613, 0.1745], ["In", "2i", 0.3777, 0.263, 0.5645], ["Si", "2i", 0.4561, 0.0332, 0.1708], ["Se", "2i", 0.1023, 0.9493, 0.2184], ["Se", "2i", 0.2632, 0.8162, 0.6001], ["Se", "2i", 0.4302, 0.711, 0.966]], "relaxed_in": "r²SCAN+rVV10", "starting_structure": "a guess, made by putting other elements into another crystal's structure, and relaxing or resizing it with learned potentials"}, "ground_state": {"method": "r²SCAN+rVV10", "program": "our DFT code", "energy_above_hull_meV_per_atom": 149, "magnetic_order": "none"}, "notes_on_the_results": {"notes": ["Part of In 5p lies far down, among the s bands, which pull its lower mark down to −13.1 eV, and can pull its centre too, which comes out at −4.28 eV, so neither is given as a value.", "Part of Si 3p lies far down, among the s bands, which pull its lower mark down to −14.2 eV, and can pull its centre too, which comes out at −7.14 eV, so neither is given as a value.", "The remaining notes are on the crystal's structure and ground state.", "At its size, the gap in r²SCAN+rVV10 is typically 20 to 40% too narrow, by our tests, and can be under half the real one."]}, "run_times": {"this_property": ["Our DFT code, r²SCAN+rVV10 single point with density of states (12 atoms, 100 k-points, 700-point k-mesh for the density of states): 62 s on 16 vCPUs (AMD EPYC)."]}}